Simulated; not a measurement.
{"material": "C2/m TaSb₂(001) on Fd-3m Y₂Ti₂O₇(110)", "family": "metals on semiconductors and insulators", "design": {"substrate": "Y2Ti2O7", "film": "TaSb2", "fit": 1}, "method": "One abrupt interface between two stoichiometric slabs in vacuum, at 0 K, with the film strained to the substrate. Indices are on the axes of each space group's standard setting. Each crystal was relaxed beforehand in r²SCAN+rVV10 in VASP. The learned potential PET-MAD ranked its faces and endings, and with D3 chose the arrangement, and but for magnetic metals and some other magnets set the film's thinning and inner displacements and each slab's far face, which DFT holds as they are. r²SCAN+rVV10 in our DFT code (PAW, 480 eV, dipole correction) relaxed up to 6 Å on each side of the interface, and the same atoms of each slab alone, for up to three pairs of endings. The values are those of the pair with the highest work of separation less the cost of its two cuts, which is the potential's less what the bare slabs gain in DFT. Band edges are those of the unstrained bulk crystals in HSE06, plus any spin–orbit shift from r²SCAN in VASP, lined up by the atoms' potentials in each slab's middle, and followed to the interface along any field there.", "check_against_measurements": {"summary": "The barriers were compared with published measurements on 249 pairs, whatever face was measured and with a pair's two barriers related by its measured gap, and were 0.45 eV off for electrons and 0.53 for holes (root mean square), with the largest misses on wide gaps. Their differences between two substrates under one metal beat predicting none, though for electrons only narrowly without the gaps of over 5 eV, but those between two metals on one substrate didn't: they were 0.44 eV off against 0.38, though 70% of those measured at 0.2 eV or more had the right sign. The works were compared with those of 62 pairs, mostly from liquid drops on ceramics or glass and then raised by 28% (the median by which the solid metals' calculated surface energies exceed their liquids' measured surface tensions), and were 0.76 J/m² too high on average, most of all on nitrides, SiC and diamond, and their differences were worse than predicting none (1.04 against 0.54 J/m²). The dipole is unchecked. Where two metals' barriers were calculated to differ by 0.65 eV or more, the measured difference was typically a third of that, so a ranking of metals is the calculation's, and may not hold in real contacts. The 25 electron barriers that were calculated at 0.6 eV or less, with 1.5 eV or more for holes, were 0.5 eV too low on average. About a fifth of the library was added after this comparison: most of its magnets, ordered alloys and semimetals, every crystal of over 24 atoms, and those with Pr, Nd or a noble gas. Eleven electron barriers with those metals, seven of them Cr's, were then 0.77 eV off, or 0.43 without Cr on BN, which was 2.2 eV too low. Three more were stopped unfinished.", "properties": {"electron barrier": {"bar": "missed, with an error in a change of substrate of 0.63 eV, against a bar of 0.40 and 1.31 for predicting no change", "least_change_taken_as_resolved": "0.65 eV"}, "hole barrier": {"bar": "missed, with an error in a change of substrate of 0.80 eV, against a bar of 0.40 and 1.71 for predicting no change", "least_change_taken_as_resolved": "0.8 eV"}}, "failed": {"a barrier's change between two metals on one substrate": "an error of 0.44 eV, against a bar of 0.40 and 0.38 for predicting no change", "work of separation": "an error in a change of 1.04 J/m², against a bar of 0.45 and 0.54 for predicting no change"}}, "known_limit": "Against measurements of liquid metals on crystals with a gap, this method's works of separation did worse than predicting no change. They are those of ideal, clean faces, and can be many times the measured ones, above all on diamond, SiC and nitrides. Our DFT code often warns that a k-mesh, which is shifted off Γ, lacks the crystal's symmetry. For 107 bulk crystals with that warning, the HSE06 gaps were within 0.1 eV of VASP's. Its effect on the slabs is untested.", "warnings": ["Nothing tests how far the two crystals would react in time, or whether this interface could be grown. Other faces, endings or oxygen contents can give very different values."], "caution": "Some of these results are doubtful; see the notes after them.", "substrate": {"formula": "Y2Ti2O7", "space_group": "Fd-3m", "lattice_lengths_A": [10.079, 10.079, 10.079], "face": "(110)", "cells_in_the_ending": 1, "outer_planes_before_relaxing": "O₂, YTi at 0.3 Å, O₂ at 0.6 Å, Y₂Ti₂O₆ at 2.1 Å (the cut goes through a plane of O₄, and leaves it partly filled, with O₂)", "on_the_relaxed_bare_face": "each element's outermost atom lies at a depth of 0.0 Å for O, 0.3 Å for Y and 0.3 Å for Ti", "hse06_gap_eV": 4.5, "r2scan_rvv10_gap_without_spin_orbit_coupling_eV": 3.29, "spin_orbit_coupling_included": true, "bare_ionisation_energy_eV": 7.03, "bare_electron_affinity_eV": 2.53}, "film": {"formula": "TaSb2", "space_group": "C2/m", "lattice_lengths_A": [10.245, 3.672, 8.328], "face": "(001)", "cells_in_the_ending": 1, "outer_planes_before_relaxing": "Ta, Sb at 0.6 Å, Sb at 2.2 Å, Ta at 2.7 Å", "on_the_relaxed_bare_face": "each element's outermost atom lies at a depth of 0.0 Å for Sb and 0.1 Å for Ta", "note": "The lattice lengths are the unstrained crystal's, and the bare levels the strained film's.", "bare_work_function_eV": 3.8}, "fit": "4 cells of TaSb₂(001) on 1 of Y₂Ti₂O₇(110), with [010] along [1-10], in 71.8 Å² and 180 atoms; the film is strained by −1.6% and −2.9% in the plane and +1.7% along its normal", "values": {"electron_barrier_eV": 0.51, "hole_barrier_eV": 3.99, "work_of_separation_J_per_m2": 1.34, "shortest_distance_across_A": 1.93, "interface_dipole_eV": 0.76}, "standard_errors": {"electron_barrier_eV": 0.2, "hole_barrier_eV": 0.2, "interface_dipole_eV": 0.2}, "definitions": {"electron_barrier_eV": "The substrate's conduction edge less the Fermi level.", "hole_barrier_eV": "The Fermi level less the substrate's valence edge.", "work_of_separation_J_per_m2": "The energy to part the interface into two relaxed slabs, with the film still strained.", "shortest_distance_across_A": "The shortest distance between an atom of the substrate and one of the film.", "interface_dipole_eV": "How far joining raises the film's levels against the substrate's, from where a common vacuum level puts them.", "standard_errors": "Rough allowances for tied endings, a field in a slab, charge in r²SCAN's bands or a semimetal's gap on the k-mesh. They aren't statistical, and leave out the method's own error."}, "search": ["the learned potential PET-MAD, with D3's dispersion, relaxed 48 placings of 3 pairs of endings, and has a work of separation of 1.76 J/m² for this one", "Y₂Ti₂O₇ ends, before relaxing and in one cell of its face, in O₂, YTi at 0.3 Å, O₂ at 0.6 Å, Y₂Ti₂O₆ at 2.1 Å (the cut goes through a plane of O₄, and leaves it partly filled, with O₂)", "TaSb₂ ends, before relaxing and in one cell of its face, in Ta, Sb at 0.6 Å, Sb at 2.2 Å, Ta at 2.7 Å"], "other_endings": ["in the same DFT with TaSb₂ ending in Sb, Ta at 2.0 Å, Sb at 2.5 Å, which ranks 0.57 J/m² behind: electron barrier 0.76 eV, hole barrier 3.74 eV, dipole +1.39 eV and work of separation 0.63 J/m², with a bare work function of 4.68 eV for TaSb₂ and Sb–O nearest across (its joined cell's furthest atom, of Sb, moved 0.73 Å; less sure, for a rearranged bare slab)", "in the same DFT with TaSb₂ ending in Sb, Sb at 0.5 Å, Ta at 2.5 Å, which ranks 0.96 J/m² behind: electron barrier 1.09 eV, hole barrier 3.41 eV, dipole +1.00 eV and work of separation 0.41 J/m², with a bare work function of 4.63 eV for TaSb₂ and Sb–O nearest across (its joined cell's furthest atom, of Sb, moved 0.95 Å)"], "bonding": "shortest distance across 1.93 Å (Ta–O, the film's atom first); contacts within 1.17 times their covalent radii and 0.7 Å of both atoms' shortest: Ta–O 2.8 per nm² at 1.93 Å, Sb–Ti 1.4 per nm² at 2.85 Å, Sb–Y 1.4 per nm² at 2.99 Å", "structure": {"cell_A": [[7.127, 0.0, 0.0], [0.0, 10.079, 0.0], [0.0, 0.0, 50.4]], "symbols": "O O Y Ti O O Y Y Ti Ti O O O O O O O O O O Y Y Ti Ti O O O O Y Y Ti Ti O O O O O O O O O O Y Y Ti Ti O O O O Y Y Ti Ti O O O O O O O O O O Y Y Ti Ti O O O O Y Y Ti Ti O O O O O O O O O O Y Y Ti Ti O O O O Y Y Ti Ti O O O O O O O O O O Y Y Ti Ti O O O O Y Y Ti Ti O O O O O O O O Y Ti O O Sb Sb Ta Sb Sb Ta Sb Sb Ta Sb Sb Ta Sb Sb Ta Sb Sb Ta Sb Sb Ta Sb Sb Ta Sb Sb Ta Sb Sb Ta Sb Sb Ta Sb Sb Ta Sb Sb Ta Sb Sb Ta Sb Sb Ta Sb Sb Ta", "substrate_atoms": 132, "positions_from_the_learned_potential_A": [[2.0, 2.58, 6.94], [5.12, 2.58, 6.94], [7.13, 4.03, 7.26], [3.56, 3.56, 7.3], [4.97, 5.07, 7.48], [2.16, 5.07, 7.48], [5.33, 1.36, 8.92], [1.79, 1.36, 8.92], [5.26, 6.15, 8.97], [1.87, 6.15, 8.97], [7.13, 2.78, 8.96], [3.56, 0.15, 8.88], [3.56, 7.02, 8.88], [0.0, 5.93, 8.56], [3.56, 3.02, 9.01], [7.13, 9.93, 8.84], [5.13, 5.03, 10.4], [5.68, 7.64, 10.23], [1.45, 7.65, 10.23], [2.0, 5.03, 10.4], [3.56, 8.76, 10.42], [0.0, 3.65, 10.91], [3.56, 3.73, 10.87], [7.13, 8.95, 10.4], [2.12, 2.55, 11.07], [1.44, 0.04, 11.03], [5.68, 0.04, 11.03], [5.01, 2.55, 11.08], [1.72, 6.45, 12.47], [5.4, 6.45, 12.48], [1.8, 1.18, 12.51], [5.35, 1.18, 12.51], [3.56, 7.64, 12.41], [7.13, 5.1, 12.53], [0.0, 2.08, 12.52], [3.57, 0.52, 12.54], [7.13, 8.04, 12.48], [3.56, 4.65, 12.47], [1.46, 0.0, 13.95], [2.1, 2.52, 13.95], [5.02, 2.52, 13.95], [5.67, 0.0, 13.95], [7.13, 3.78, 14.27], [3.56, 8.82, 14.27], [0.0, 8.82, 14.27], [3.56, 3.78, 14.27], [5.67, 7.56, 14.6], [5.02, 5.04, 14.6], [2.1, 5.04, 14.6], [1.46, 7.56, 14.6], [5.35, 1.26, 16.06], [1.78, 1.26, 16.06], [5.35, 6.3, 16.06], [1.78, 6.3, 16.06], [7.13, 2.52, 16.06], [3.56, 0.0, 16.06], [3.56, 7.11, 16.06], [0.0, 5.49, 16.06], [3.56, 2.97, 16.06], [0.0, 9.63, 16.06], [5.02, 5.04, 17.52], [5.67, 7.56, 17.52], [1.46, 7.56, 17.52], [2.1, 5.04, 17.52], [3.56, 8.82, 17.84], [0.0, 3.78, 17.84], [3.56, 3.78, 17.84], [0.0, 8.82, 17.84], [2.1, 2.52, 18.16], [1.46, 0.0, 18.16], [5.67, 0.0, 18.16], [5.02, 2.52, 18.16], [1.78, 6.3, 19.62], [5.35, 6.3, 19.62], [1.78, 1.26, 19.62], [5.35, 1.26, 19.62], [3.56, 7.56, 19.62], [0.0, 5.04, 19.62], [0.0, 2.07, 19.62], [3.56, 0.45, 19.62], [0.0, 8.01, 19.62], [3.56, 4.59, 19.62], [1.46, 0.0, 21.08], [2.1, 2.52, 21.08], [5.02, 2.52, 21.08], [5.67, 0.0, 21.08], [0.0, 3.78, 21.4], [3.56, 8.82, 21.4], [0.0, 8.82, 21.4], [3.56, 3.78, 21.4], [5.67, 7.56, 21.72], [5.02, 5.04, 21.72], [2.1, 5.04, 21.72], [1.46, 7.56, 21.72], [5.3, 1.37, 23.11], [1.83, 1.38, 23.11], [5.38, 6.24, 23.11], [1.78, 6.25, 23.11], [7.13, 2.57, 23.25], [3.56, 0.05, 23.15], [3.56, 7.1, 23.16], [0.0, 5.53, 23.17], [3.56, 3.0, 23.22], [7.13, 9.67, 23.26], [5.02, 5.09, 24.66], [5.69, 7.58, 24.63], [1.43, 7.59, 24.63], [2.11, 5.09, 24.66], [3.57, 8.67, 24.75], [7.13, 3.75, 25.18], [3.56, 3.96, 25.2], [7.13, 8.75, 24.87], [2.09, 2.61, 25.41], [1.62, 10.07, 25.31], [5.5, 10.07, 25.31], [5.04, 2.61, 25.42], [1.79, 6.35, 26.69], [5.34, 6.35, 26.7], [1.73, 1.21, 26.63], [5.4, 1.21, 26.62], [3.56, 7.79, 26.69], [0.0, 5.16, 26.8], [0.0, 1.98, 26.83], [3.57, 1.08, 27.22], [0.0, 8.03, 26.78], [3.56, 4.86, 26.83], [1.41, 10.05, 28.14], [5.72, 10.05, 28.14], [3.57, 9.17, 28.36], [0.0, 8.89, 28.42], [5.35, 7.47, 28.8], [1.78, 7.47, 28.8], [3.56, 8.48, 43.46], [1.78, 0.57, 42.75], [3.56, 9.66, 40.74], [3.56, 2.44, 40.19], [1.78, 0.26, 38.54], [3.56, 8.17, 37.96], [3.56, 2.25, 35.95], [3.56, 9.63, 35.45], [1.79, 8.72, 33.46], [1.78, 1.5, 32.97], [3.56, 9.43, 31.3], [3.56, 2.29, 30.96], [1.78, 3.44, 43.46], [7.13, 5.61, 42.75], [1.78, 4.62, 40.74], [1.78, 7.48, 40.19], [7.13, 5.3, 38.54], [1.78, 3.13, 37.96], [1.78, 7.29, 35.95], [1.78, 4.59, 35.45], [7.13, 3.7, 33.37], [0.0, 6.55, 32.98], [1.76, 4.4, 30.97], [1.6, 7.28, 30.69], [7.12, 8.48, 43.46], [5.34, 0.57, 42.75], [7.13, 9.66, 40.74], [0.0, 2.44, 40.19], [5.34, 0.26, 38.54], [7.12, 8.17, 37.96], [7.13, 2.25, 35.95], [7.13, 9.63, 35.45], [5.34, 8.72, 33.46], [5.34, 1.5, 32.97], [7.13, 9.54, 31.3], [7.12, 2.28, 30.95], [5.34, 3.44, 43.46], [3.56, 5.61, 42.75], [5.34, 4.62, 40.74], [5.35, 7.48, 40.19], [3.56, 5.3, 38.54], [5.34, 3.13, 37.96], [5.34, 7.29, 35.95], [5.34, 4.59, 35.45], [3.56, 3.71, 33.36], [3.56, 6.53, 32.77], [5.36, 4.4, 30.97], [5.53, 7.28, 30.69]], "relaxed_positions_A": [[2.0, 2.58, 6.94], [5.12, 2.58, 6.94], [7.13, 4.03, 7.26], [3.56, 3.56, 7.3], [4.97, 5.07, 7.48], [2.16, 5.07, 7.48], [5.33, 1.36, 8.92], [1.79, 1.36, 8.92], [5.26, 6.15, 8.97], [1.87, 6.15, 8.97], [7.13, 2.78, 8.96], [3.56, 0.15, 8.88], [3.56, 7.02, 8.88], [0.0, 5.93, 8.56], [3.56, 3.02, 9.01], [7.13, 9.93, 8.84], [5.13, 5.03, 10.4], [5.68, 7.64, 10.23], [1.45, 7.65, 10.23], [2.0, 5.03, 10.4], [3.56, 8.76, 10.42], [0.0, 3.65, 10.91], [3.56, 3.73, 10.87], [7.13, 8.95, 10.4], [2.12, 2.55, 11.07], [1.44, 0.04, 11.03], [5.68, 0.04, 11.03], [5.01, 2.55, 11.08], [1.72, 6.45, 12.47], [5.4, 6.45, 12.48], [1.8, 1.18, 12.51], [5.35, 1.18, 12.51], [3.56, 7.64, 12.41], [7.13, 5.1, 12.53], [0.0, 2.08, 12.52], [3.57, 0.52, 12.54], [7.13, 8.04, 12.48], [3.56, 4.65, 12.47], [1.46, 0.0, 13.95], [2.1, 2.52, 13.95], [5.02, 2.52, 13.95], [5.67, 0.0, 13.95], [7.13, 3.78, 14.27], [3.56, 8.82, 14.27], [0.0, 8.82, 14.27], [3.56, 3.78, 14.27], [5.67, 7.56, 14.6], [5.02, 5.04, 14.6], [2.1, 5.04, 14.6], [1.46, 7.56, 14.6], [5.35, 1.26, 16.06], [1.78, 1.26, 16.06], [5.35, 6.3, 16.06], [1.78, 6.3, 16.06], [7.13, 2.52, 16.06], [3.56, 0.0, 16.06], [3.56, 7.11, 16.06], [0.0, 5.49, 16.06], [3.56, 2.97, 16.06], [0.0, 9.63, 16.06], [5.02, 5.04, 17.52], [5.67, 7.56, 17.52], [1.46, 7.56, 17.52], [2.1, 5.04, 17.52], [3.56, 8.82, 17.84], [0.0, 3.78, 17.84], [3.56, 3.78, 17.84], [0.0, 8.82, 17.84], [2.1, 2.52, 18.16], [1.46, 0.0, 18.16], [5.67, 0.0, 18.16], [5.02, 2.52, 18.16], [1.78, 6.3, 19.62], [5.35, 6.3, 19.62], [1.78, 1.26, 19.62], [5.35, 1.26, 19.62], [3.56, 7.56, 19.62], [0.0, 5.04, 19.62], [0.0, 2.07, 19.62], [3.56, 0.45, 19.62], [0.0, 8.01, 19.62], [3.56, 4.59, 19.62], [1.46, 0.0, 21.08], [2.1, 2.52, 21.08], [5.02, 2.52, 21.08], [5.67, 0.0, 21.08], [0.0, 3.78, 21.4], [3.56, 8.82, 21.4], [0.0, 8.82, 21.4], [3.56, 3.78, 21.4], [5.67, 7.56, 21.72], [5.02, 5.04, 21.72], [2.1, 5.04, 21.72], [1.46, 7.56, 21.72], [5.3, 1.38, 23.17], [1.83, 1.38, 23.17], [5.36, 6.24, 23.15], [1.77, 6.24, 23.15], [7.13, 2.58, 23.23], [3.56, 0.05, 23.13], [3.56, 7.1, 23.15], [0.0, 5.53, 23.15], [3.56, 3.0, 23.19], [7.13, 9.64, 23.23], [5.01, 5.08, 24.64], [5.68, 7.58, 24.62], [1.44, 7.58, 24.62], [2.12, 5.08, 24.64], [3.56, 8.68, 24.75], [7.13, 3.74, 25.19], [3.56, 3.91, 25.22], [7.13, 8.75, 24.91], [2.09, 2.61, 25.37], [1.6, 10.09, 25.25], [5.53, 10.09, 25.25], [5.04, 2.61, 25.37], [1.78, 6.37, 26.68], [5.35, 6.37, 26.68], [1.71, 1.17, 26.65], [5.42, 1.17, 26.65], [3.56, 7.8, 26.69], [-0.0, 5.18, 26.75], [0.0, 1.99, 26.8], [3.56, 1.06, 27.14], [-0.0, 8.03, 26.75], [3.56, 4.86, 26.81], [1.42, 10.02, 28.06], [5.71, 10.02, 28.06], [3.56, 9.19, 28.36], [0.0, 8.79, 28.53], [5.41, 7.44, 28.79], [1.72, 7.44, 28.79], [3.56, 8.43, 43.49], [1.78, 0.52, 42.77], [3.56, 9.62, 40.76], [3.57, 2.4, 40.22], [1.78, 0.21, 38.57], [3.56, 8.12, 37.99], [3.56, 2.2, 35.98], [3.56, 9.59, 35.48], [1.77, 8.65, 33.47], [1.78, 1.46, 33.01], [3.56, 9.41, 31.35], [3.56, 2.28, 31.03], [1.78, 3.39, 43.49], [7.13, 5.56, 42.77], [1.78, 4.58, 40.76], [1.78, 7.44, 40.22], [7.13, 5.25, 38.57], [1.78, 3.08, 37.99], [1.78, 7.24, 35.98], [1.78, 4.55, 35.48], [7.13, 3.65, 33.36], [-0.0, 6.51, 32.91], [1.78, 4.38, 30.88], [1.72, 7.28, 30.71], [7.13, 8.43, 43.49], [5.34, 0.52, 42.77], [7.13, 9.62, 40.76], [0.0, 2.4, 40.22], [5.34, 0.21, 38.57], [7.13, 8.12, 37.99], [7.13, 2.2, 35.98], [7.13, 9.59, 35.48], [5.36, 8.65, 33.47], [5.35, 1.46, 33.01], [7.13, 9.46, 31.29], [7.13, 2.28, 31.01], [5.34, 3.39, 43.49], [3.56, 5.56, 42.77], [5.35, 4.58, 40.76], [5.35, 7.44, 40.22], [3.56, 5.25, 38.57], [5.34, 3.08, 37.99], [5.35, 7.24, 35.98], [5.35, 4.55, 35.48], [3.56, 3.65, 33.36], [3.56, 6.5, 32.84], [5.35, 4.38, 30.88], [5.41, 7.28, 30.71]], "largest_force_eV_per_A": 0.205}, "notes_on_the_results": {"warnings": ["Y₂Ti₂O₇'s bare levels, and so the dipole, are those of its partly filled plane, and may be far from a real surface's. So may the line-up, where the crystals hardly bond.", "The Fermi level has reached r²SCAN's own conduction band, whose carriers hold it back, so the barriers are less sure. The edges are read just behind the relaxed atoms.", "TaSb₂ has few states at its Fermi level, which its faces, strain or doping can therefore move, and it's calculated without spin–orbit coupling."]}, "run_times": ["structure search with the learned potential PET-MAD and D3 (180 atoms): 866 s on 16 vCPUs (AMD EPYC).", "r²SCAN+rVV10 potentials and edges of a bulk crystal in our DFT code (22 atoms): 8 s on 16 vCPUs (AMD EPYC).", "HSE06 band edges of a bulk crystal in our DFT code (22 atoms): 8 s on 60 vCPUs (AMD EPYC).", "r²SCAN+rVV10 relaxation of a slab in our DFT code, 7 runs (48 to 180 atoms): 49 to 1,575 s each on 16 vCPUs (AMD EPYC, Intel Xeon).", "r²SCAN+rVV10 single point of a slab in our DFT code, 4 runs (132 to 180 atoms): 142 to 1,021 s each on 60 vCPUs (AMD EPYC, Intel Xeon).", "r²SCAN+rVV10 single point of a slab in our DFT code, 3 runs (48 atoms): 67 to 120 s each on 16 vCPUs (AMD EPYC)."]}